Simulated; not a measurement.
{"formula": "TcCl4F", "space_group": "P-1", "property": "Bader charges", "method": {"name": "r²SCAN+rVV10, with Bader's analysis of the density", "program": "our DFT code", "known_error": "In our tests on over 100 crystals, our DFT code's and VASP's mean charges of an element differed by 0.01 e in the median, and by about 0.3 e at most, in perchlorates, where our DFT code's match a calculation with all the electrons."}, "notes": ["Sites are numbered by element in the order of the structure's list, and are given only where an element's atoms differ by 0.05 e or more.", "A Bader charge is not an oxidation state: in a salt it's usually smaller, and in an alloy it also counts how the atoms share the space.", "Our own script averages the atoms' charges, and gives any maximum of the density on a bond between two like atoms of a non-metal or metalloid to those atoms.", "Electrons between the atoms, as in an electride, count as an atom's unless the density has a maximum there.", "The remaining notes are on the crystal's structure and ground state.", "The crystal's molecules are separate and have unpaired electrons, so the run could miss a gap that needs those to stay on their own molecules, or the molecules to distort or pair up.", "Without a U, r²SCAN+rVV10 can turn an insulating oxide or halide with moments into a metal.", "r²SCAN+rVV10 can give a metal moments that are too large, or that the real one lacks, and can choose the wrong order."], "caution": "The crystal's structure or ground state is in some doubt; see the notes after the results.", "structure": {"cell": {"a": 8.493, "b": 8.679, "c": 9.492, "alpha": 76.26, "beta": 59.03, "gamma": 70.23}, "sites": [["Tc", "2i", 0.0354, 0.2932, 0.2738], ["Tc", "2i", 0.244, 0.2294, 0.7896], ["Cl", "2i", 0.039, 0.8235, 0.1174], ["Cl", "2i", 0.0785, 0.6688, 0.4652], ["Cl", "2i", 0.1842, 0.0312, 0.2961], ["Cl", "2i", 0.2258, 0.7599, 0.6919], ["Cl", "2i", 0.2946, 0.3888, 0.1743], ["Cl", "2i", 0.3483, 0.1922, 0.5292], ["Cl", "2i", 0.3834, 0.9763, 0.8506], ["Cl", "2i", 0.4787, 0.3398, 0.7331], ["F", "2i", 0.1002, 0.4668, 0.7593], ["F", "2i", 0.1291, 0.2869, 0.0268]], "relaxed_in": "r²SCAN+rVV10", "starting_structure": "a guess, made by putting other elements into another crystal's structure, and relaxing or resizing it with learned potentials"}, "values": {"mean_charges_e": {"Tc": 1.97, "Cl": -0.32, "F": -0.68}, "charges_of_unlike_sites_e": {"Cl1": -0.33, "Cl2": -0.3, "Cl3": -0.31, "Cl4": -0.33, "Cl5": -0.35, "Cl6": -0.32, "Cl7": -0.3, "Cl8": -0.34}, "mean_basin_volumes_Å3": {"Tc": 11.2, "Cl": 28.5, "F": 13.0}}, "ground_state": {"method": "r²SCAN+rVV10", "program": "our DFT code", "energy_above_hull_meV_per_atom": 10, "magnetic_order": "antiferromagnetic"}, "notes_on_the_results": {"notes": ["The remaining notes are on the crystal's structure and ground state.", "The crystal's relaxation moved far from the starting structure."]}, "run_times": {"this_property": ["Our DFT code, r²SCAN+rVV10 single point with Bader charges (48 atoms, 105 k-points, spin-polarised): 18 min on 16 vCPUs (Intel Xeon)."]}}